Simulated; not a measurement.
{"material": "Cmce Bi₂TeO₆(010) on I4/mmm Sr₂ZnN₂(001)", "family": "junctions of semiconductors and insulators", "design": {"substrate": "Sr2ZnN2", "film": "Bi2TeO6", "fit": 1}, "method": "One abrupt interface between two stoichiometric slabs in vacuum, at 0 K, with the film strained to the substrate. Indices are on the axes of each space group's standard setting. Each crystal was relaxed beforehand in r²SCAN+rVV10 in VASP. The learned potential PET-MAD ranked its faces and endings, and with D3 chose the arrangement, and but for magnetic metals and some other magnets set the film's thinning and inner displacements and each slab's far face, which DFT holds as they are. r²SCAN+rVV10 in our DFT code (PAW, 480 eV, dipole correction) relaxed up to 6 Å on each side of the interface, and the same atoms of each slab alone, for up to three pairs of endings. The values are those of the pair with the highest work of separation less the cost of its two cuts, which is the potential's less what the bare slabs gain in DFT. Band edges are those of the unstrained bulk crystals in HSE06, plus any spin–orbit shift from r²SCAN in VASP, lined up by the atoms' potentials in each slab's middle, and followed to the interface along any field there.", "check_against_measurements": {"summary": "The valence offsets were compared with published measurements on 103 pairs, whatever face was measured, and the conduction offsets on 40, many of them derived from measured gaps. They were 0.91 and 0.93 eV off (root mean square). Half of the valence offsets were within 0.38 eV, but 19 missed by over 1 eV, and the worst by 3.9 eV. Sorted afterwards, those with a face that is said to be made neutral by a partly filled plane, or with a warning of a field, did no better than predicting no change, and those with a gap of over 6 eV were about 1.2 eV off. The work and the dipole are unchecked. About a fifth of the library was added after this comparison: most of its magnets, ordered alloys and semimetals, every crystal of over 24 atoms, and those with Pr, Nd or a noble gas.", "properties": {"valence offset": {"bar": "missed, with a mean error in a change of 0.92 eV, against a bar of 0.35 and 1.76 for predicting no change", "least_change_taken_as_resolved": "0.95 eV"}, "conduction offset": {"bar": "missed, with a mean error in a change of 0.70 eV, against a bar of 0.35 and 1.42 for predicting no change", "least_change_taken_as_resolved": "0.95 eV"}}}, "known_limit": "Our DFT code often warns that a k-mesh, which is shifted off Γ, lacks the crystal's symmetry. For 107 bulk crystals with that warning, the HSE06 gaps were within 0.1 eV of VASP's. Its effect on the slabs is untested.", "warnings": ["Nothing tests how far the two crystals would react in time, or whether this interface could be grown. Other faces, endings or oxygen contents can give very different values."], "caution": "Some of these results are doubtful; see the notes after them.", "substrate": {"formula": "Sr2ZnN2", "space_group": "I4/mmm", "lattice_lengths_A": [3.841, 3.841, 12.784], "face": "(001)", "cells_in_the_ending": 1, "outer_planes_before_relaxing": "SrN, Zn at 2.0 Å", "on_the_relaxed_bare_face": "each element's outermost atom lies at a depth of 0.0 Å for Sr, 0.2 Å for N and 2.1 Å for Zn", "hse06_gap_eV": 1.62, "r2scan_rvv10_gap_without_spin_orbit_coupling_eV": 1.08, "spin_orbit_coupling_included": true, "bare_ionisation_energy_eV": 2.22, "bare_electron_affinity_eV": 0.59}, "film": {"formula": "Bi2TeO6", "space_group": "Cmce", "lattice_lengths_A": [5.362, 16.491, 5.373], "face": "(010)", "cells_in_the_ending": 1, "outer_planes_before_relaxing": "O₂, Bi₂ at 1.3 Å, O₂ at 2.3 Å (the cut goes through a plane of O₄, and leaves it partly filled, with O₂)", "on_the_relaxed_bare_face": "each element's outermost atom lies at a depth of 0.0 Å for O, 1.1 Å for Bi and 4.1 Å for Te", "note": "The lattice lengths are the unstrained crystal's, and the bare levels the strained film's.", "hse06_gap_eV": 2.97, "r2scan_rvv10_gap_without_spin_orbit_coupling_eV": 2.15, "spin_orbit_coupling_included": true, "bare_ionisation_energy_eV": 8.23, "bare_electron_affinity_eV": 5.26}, "fit": "1 cell of Bi₂TeO₆(010) on 2 of Sr₂ZnN₂(001), with [001] along [1-10], in 29.5 Å² and 94 atoms; the film is strained by +1.3% and +1.1% in the plane and −1.0% along its normal", "values": {"valence_offset_eV": -2.11, "conduction_offset_eV": -0.77, "work_of_separation_J_per_m2": 1.56, "shortest_distance_across_A": 2.54, "interface_dipole_eV": 3.9, "alignment": "staggered (type II), with the lower conduction edge in Bi₂TeO₆ and the higher valence edge in Sr₂ZnN₂"}, "standard_errors": {}, "definitions": {"valence_offset_eV": "The film's valence edge less the substrate's.", "conduction_offset_eV": "The film's conduction edge less the substrate's.", "work_of_separation_J_per_m2": "The energy to part the interface into two relaxed slabs, with the film still strained.", "shortest_distance_across_A": "The shortest distance between an atom of the substrate and one of the film.", "interface_dipole_eV": "How far joining raises the film's levels against the substrate's, from where a common vacuum level puts them."}, "search": ["the learned potential PET-MAD, with D3's dispersion, relaxed 32 placings, and has a work of separation of 1.54 J/m² for this one", "Sr₂ZnN₂ ends, before relaxing and in one cell of its face, in SrN, Zn at 2.0 Å", "Bi₂TeO₆ ends, before relaxing and in one cell of its face, in O₂, Bi₂ at 1.3 Å, O₂ at 2.3 Å (the cut goes through a plane of O₄, and leaves it partly filled, with O₂)"], "other_endings": [], "bonding": "shortest distance across 2.54 Å (O–Sr, the film's atom first); contacts within 1.17 times their covalent radii and 0.7 Å of both atoms' shortest: O–Sr 13.6 per nm² at 2.54–2.68 Å", "structure": {"cell_A": [[3.841, 3.841, 0.0], [-3.841, 3.841, 0.0], [0.0, 0.0, 64.0]], "symbols": "Sr N Zn N Sr Sr N Zn N Sr Sr N Zn N Sr Sr N Zn N Sr Sr N Zn N Sr Sr N Zn N Sr Sr N Zn N Sr Sr N Zn N Sr O O Bi Bi O O O O Te Te O O O O Bi Bi O O O O Bi Bi O O O O Te Te O O O O Bi Bi O O O O Bi Bi O O O O Te Te O O O O Bi Bi O O", "substrate_atoms": 40, "positions_from_the_learned_potential_A": [[-3.84, 3.84, 6.99], [-1.92, 5.76, 7.28], [-1.92, 5.76, 9.1], [1.92, 1.92, 10.92], [3.84, 3.84, 11.1], [1.92, 1.92, 13.45], [-0.0, 7.68, 13.65], [3.84, 3.84, 15.47], [3.84, 3.84, 17.3], [1.92, 1.92, 17.49], [3.84, 3.84, 19.84], [1.92, 1.92, 20.04], [1.92, 1.92, 21.86], [1.92, 1.92, 23.69], [3.84, 3.84, 23.89], [-1.93, 5.76, 26.26], [-0.0, 7.68, 26.39], [3.79, 3.8, 28.22], [3.76, 3.79, 30.01], [-2.0, 5.67, 30.51], [0.01, 3.84, 6.99], [-1.92, 1.92, 7.28], [-1.92, 1.92, 9.1], [1.92, 5.76, 10.92], [-0.0, 3.84, 11.1], [1.92, 5.76, 13.45], [-0.0, 3.84, 13.65], [-0.0, 3.84, 15.47], [-0.0, 3.84, 17.3], [1.92, 5.76, 17.49], [-0.0, 3.84, 19.84], [1.92, 5.76, 20.04], [1.92, 5.76, 21.86], [1.92, 5.76, 23.69], [-0.0, 3.84, 23.89], [-1.91, 1.93, 26.26], [0.0, 3.84, 26.35], [0.04, 3.89, 28.18], [0.04, 3.92, 29.96], [-1.81, 2.02, 30.48], [2.13, 3.94, 57.0], [-0.23, 5.41, 57.01], [0.4, 3.79, 55.93], [-0.08, 7.15, 55.93], [1.44, 5.33, 54.69], [-1.61, 6.07, 54.69], [-0.03, 1.49, 53.38], [-1.64, 3.72, 53.33], [1.91, 5.62, 52.87], [-1.94, 5.63, 52.88], [-0.01, 5.9, 52.39], [1.62, 3.71, 52.44], [-1.59, 2.01, 51.04], [-2.24, 5.37, 51.04], [-0.04, 3.64, 50.05], [0.05, 7.58, 50.04], [-1.91, 3.69, 48.78], [0.0, 1.77, 48.78], [0.01, 5.61, 48.77], [1.92, 3.69, 48.77], [-1.87, 5.66, 47.5], [1.88, 5.56, 47.5], [-0.33, 7.3, 46.51], [0.32, 3.94, 46.51], [-1.92, 3.67, 45.17], [0.02, 1.78, 45.09], [0.0, 7.54, 44.69], [0.0, 3.7, 44.69], [1.92, 3.71, 44.23], [-0.01, 5.61, 44.3], [-3.51, 3.93, 42.88], [-0.32, 3.45, 42.88], [-1.96, 5.56, 41.89], [1.97, 5.66, 41.88], [0.01, 1.77, 40.62], [-1.92, 3.69, 40.61], [1.93, 3.69, 40.6], [0.0, 5.61, 40.61], [0.05, 3.73, 39.34], [-0.04, 7.48, 39.34], [1.59, 5.38, 38.35], [-1.6, 5.86, 38.35], [0.02, 1.4, 36.88], [-1.53, 3.67, 36.81], [1.93, 5.59, 36.51], [-1.89, 5.59, 36.51], [0.03, 5.91, 35.96], [1.62, 3.66, 36.02], [-1.44, 2.01, 34.6], [-2.2, 5.15, 34.62], [-0.31, 3.6, 33.65], [0.14, 0.21, 33.48], [-1.95, 3.75, 32.36], [0.08, 1.96, 32.36]], "relaxed_positions_A": [[-3.84, 3.84, 6.99], [-1.92, 5.76, 7.28], [-1.92, 5.76, 9.1], [1.92, 1.92, 10.92], [3.84, 3.84, 11.1], [1.92, 1.92, 13.45], [0.0, 7.68, 13.65], [3.84, 3.84, 15.47], [3.84, 3.84, 17.3], [1.92, 1.92, 17.49], [3.84, 3.84, 19.84], [1.92, 1.92, 20.04], [1.92, 1.92, 21.86], [1.92, 1.92, 23.69], [3.84, 3.84, 23.89], [-1.93, 5.75, 26.25], [-0.01, 7.68, 26.4], [3.77, 3.79, 28.22], [3.73, 3.78, 30.01], [-2.03, 5.66, 30.5], [0.01, 3.84, 6.99], [-1.92, 1.92, 7.28], [-1.92, 1.92, 9.1], [1.92, 5.76, 10.92], [-0.0, 3.84, 11.1], [1.92, 5.76, 13.45], [0.0, 3.84, 13.65], [0.0, 3.84, 15.47], [0.0, 3.84, 17.3], [1.92, 5.76, 17.49], [0.0, 3.84, 19.84], [1.92, 5.76, 20.04], [1.92, 5.76, 21.86], [1.92, 5.76, 23.69], [0.0, 3.84, 23.89], [-1.92, 1.93, 26.25], [0.0, 3.84, 26.39], [0.04, 3.9, 28.21], [0.03, 3.92, 30.0], [-1.85, 2.01, 30.49], [2.17, 3.93, 57.01], [-0.19, 5.41, 57.02], [0.44, 3.78, 55.93], [-0.04, 7.14, 55.94], [1.48, 5.32, 54.69], [-1.57, 6.07, 54.7], [0.01, 1.48, 53.39], [-1.6, 3.71, 53.33], [1.95, 5.62, 52.88], [-1.9, 5.63, 52.88], [0.03, 5.89, 52.39], [1.66, 3.7, 52.44], [-1.55, 2.0, 51.05], [-2.2, 5.36, 51.05], [-0.0, 3.64, 50.05], [0.09, 7.57, 50.05], [-1.87, 3.68, 48.79], [0.04, 1.77, 48.78], [0.05, 5.6, 48.77], [1.96, 3.69, 48.78], [-1.83, 5.65, 47.51], [1.92, 5.56, 47.51], [-0.29, 7.29, 46.51], [0.36, 3.93, 46.51], [-1.88, 3.66, 45.17], [0.06, 1.77, 45.09], [0.04, 7.53, 44.7], [0.04, 3.69, 44.7], [1.96, 3.71, 44.23], [0.03, 5.61, 44.31], [-3.47, 3.92, 42.88], [-0.28, 3.44, 42.88], [-1.92, 5.56, 41.89], [2.01, 5.65, 41.89], [0.05, 1.76, 40.62], [-1.88, 3.69, 40.62], [1.97, 3.68, 40.61], [0.04, 5.61, 40.61], [0.09, 3.73, 39.35], [-0.0, 7.48, 39.34], [1.63, 5.37, 38.35], [-1.56, 5.85, 38.35], [0.06, 1.45, 36.91], [-1.54, 3.67, 36.87], [1.97, 5.59, 36.51], [-1.86, 5.59, 36.51], [0.07, 5.86, 35.95], [1.7, 3.66, 36.0], [-1.35, 2.05, 34.62], [-2.18, 5.09, 34.62], [-0.33, 3.65, 33.59], [0.1, 0.25, 33.52], [-2.01, 3.73, 32.35], [0.06, 1.97, 32.35]], "largest_force_eV_per_A": 0.015}, "notes_on_the_results": {"warnings": ["Alone, the slab of Sr₂ZnN₂ has states deep in its gap, as a face that isn't fully reconstructed does. Its bare levels, the dipole and the work may therefore be far from a real surface's, and so may the line-up where the crystals hardly bond.", "Bi₂TeO₆'s bare levels, and so the dipole, are those of its partly filled plane, and may be far from a real surface's. So may the line-up, where the crystals hardly bond."]}, "run_times": ["structure search with the learned potential PET-MAD and D3 (94 atoms): 235 s on 16 vCPUs (AMD EPYC).", "r²SCAN+rVV10 potentials and edges of a bulk crystal in our DFT code, 2 runs (5 to 18 atoms): 4 to 8 s each on 16 vCPUs (AMD EPYC).", "HSE06 band edges of a bulk crystal in our DFT code, 2 runs (5 to 18 atoms): 6 to 26 s each on 16 vCPUs (AMD EPYC, Intel Xeon).", "r²SCAN+rVV10 relaxation of a slab in our DFT code, 3 runs (40 to 94 atoms): 46 to 232 s each on 16 vCPUs (AMD EPYC).", "r²SCAN+rVV10 single point of a slab in our DFT code, 3 runs (40 to 94 atoms): 22 to 98 s each on 16 vCPUs (AMD EPYC)."]}